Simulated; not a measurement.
{"film": "amorphous In–Ga–Zn oxide (In:Ga:Zn = 5:1:3)", "defect": "one added F", "series": "Added F atoms in amorphous In–Ga–Zn oxide (In:Ga:Zn = 5:1:3), from site to site", "method": "Plane-wave PAW DFT in our DFT code, at the one k-point (¼, ¼, ¼) and at the film's own fixed lattice. r²SCAN found the structures, with the middle of a smooth cutoff at 330 eV in the searches and then at 540 eV. HSE06, DD-PBE0 and HISS are single points at those structures, at 510 eV. DD-PBE0 has 1/ε∞ = 0.255 of exact exchange, by the film's calculated ε∞, and HISS is a double range-separated hybrid. An even number of electrons was relaxed without spin, and then tested for a lower magnetic state in r²SCAN, but not in the hybrids. \"HSE06, relaxed\" is no single point, but has each structure converged again in HSE06. At each charge DFT relaxed starting structures about the site. Where a first round of those gave a form of the wanted sort, with an even number of electrons, a learned potential proposed more. The lowest form of that sort was taken, which needn't be the lowest in the cell. Where hops were searched, it then settled, step by step, into any lower minimum that it reaches with its charge kept, either over less than 0.2 eV or, if that minimum is no hop away, by a way no higher than its lowest hop. The film wasn't annealed about it. Only the ion F⁻ was searched, between the film's atoms or in the place of an O that it pushes out. The first starts lay within about 3.5 Å of the chosen O, and were followed wherever they relaxed to. A hop moves the defect by over 1.5 Å, or changes which anions are bonded to each other. It keeps its charge all the way, and in r²SCAN has a barrier back of at least 0.15 eV. Ways on which the charge leaves for a band weren't aimed at, and don't count. A move of under 2.5 Å counts only if the ion both loses a metal and gains one. Changing places with an O was hardly searched. A hop may only cross the void that it's in, and leaving that can take several times as much, so the lowest doesn't show how mobile it is. A hop's barrier is r²SCAN's highest saddle over the start, with no zero-point energy or correction for images. Where it has several, those within 0.1 eV of that one were tested too, and some lower ones, as where its prefactor is large. Its rate adds the waiting time over any of them that lengthens the wait by a quarter or more in some method. An untested one may still be the slowest. A rate is along that one way, and counts no time in any minimum but the start. A hop's end may fall further. A single hop may be undone, so these aren't the activation energies of diffusion. Climbing-image nudged elastic bands (NEBs) ran towards the likeliest neighbouring minima. A saddle was sought at each hump, and any that converged was relaxed down both sides, until saddles, or NEBs with no hump, joined the two ends, or a few rounds had run. The lowest hops found are given, with each sort of end in turn. Rates are from harmonic transition-state theory with quantum modes and no thermal expansion, times Skodje and Truhlar's tunnelling factor for a parabolic barrier. A prefactor is one saddle's rate divided by exp(−barrier/kT), so it includes the zero-point energy, which the barrier leaves out. Every method's rate has r²SCAN's prefactor, in which any other mode within 15 cm⁻¹ of zero counts as 15. The modes are the whole cell's, at the lower cutoff. Structures and charges are r²SCAN's. A way that was still unjoined after a few rounds of NEBs was dropped, unless those put it under every joined hop, in which case more were run. In, Ga and Zn count as bonded to O, F or N within 2.65, 2.35 and 2.5 Å, and to Cl within 0.35 more. Two anions are bonded within 2.1 Å, or 2.3 with Cl. A metal's count of O leaves out an added O₂. Its bond to O is broken or made if it passes that length by 0.15 Å on both sides.", "film's_making": "The film is modelled by 6 cubic, periodic and stoichiometric cells of 168 atoms, with no surface and no hydrogen of their own. A learned potential cooled each from a melt, at 10 K/ps from 1,900 to 700 K, at no pressure. 2 more of this film's cells were dropped for beginning to crystallise. r²SCAN relaxed the cells to zero pressure, though a cube keeps a shear stress of about 1 GPa, and aged them: it put a vacancy (neutral, and +2) or a proton at each O, or a hydride beside each metal atom, relaxed, undid that and relaxed again, and kept any form that was over 0.04 eV lower with no O–O or metal–metal bond. A wider search can still find lower ones. A sputtered or ALD film isn't made so, and its structure may differ.", "known_errors": "At 14 sites of seven such defects in two compositions, r²SCAN's search was repeated with about twice the starts and paths. Two, of F and Cl in an O's place, found lower starts and hadn't ended. Of the others' 14 lowest barriers, eight stayed within 0.05 eV, and six fell, by 3 to 23%, so a lower hop is often missed. Converged again in cells four times as large, in r²SCAN at the lower cutoff, 13 barriers moved by 0.06 eV (root mean square; 4% of their mean), and one of them by about 20%. Another, which moves 26 atoms, didn't converge there. At the same structures, 94 r²SCAN barriers, none of them O₂'s, differed in VASP by 0.05 eV (root mean square; 4% of their mean), and the oxide ion's by 9%. Against the RPA at the same structures, 131 barriers of F, Cl, N₂ and the oxide ion differed by 8% in r²SCAN, 4% in HSE06, 5% in DD-PBE0 and 14% in HISS (root mean squares, over their mean of 1.3 eV). These defects' prefactors weren't tested, and nor was the harmonic approximation.", "lab_check": "We know of no measured barrier or rate that is surely this defect's, so these values are unchecked.", "cell": {"atoms": "In40 Ga8 Zn24 O96", "side_Å": 12.97, "film's_density_g/cm³": 6.31}, "site": "cell 2, site 94, an O that was chosen at random, apart from its cell's others", "charges": [{"charge": "−1", "start": {"it_is": "a fluoride ion", "its_anions": [{"atom": "F", "its_metals_(and_how_many_O_each_has)": "In at 2.23 Å (5 O), In at 2.23 Å (4 O), Zn at 2.38 Å (4 O)", "Bader_charge_e": -0.82}]}, "search": "21 relaxations at neighbouring places, 26 NEBs and 32 saddles, some of which may be the same", "hops": [{"hop": "F moves to another place", "its_move_Å": 3.74, "its_metals": {"kept": "none", "lost": "In2Zn", "gained": "InZn2"}, "saddles_on_the_way": 1, "film's_change": {"furthest_move": "F by 3.74 Å", "move_over_0.5_Å": "1 F, 2 O and 1 Zn", "bonds_broken": "1 Zn–O"}, "saddle": {"its_unstable_mode_moves_most": "F", "its_anions": [{"atom": "F", "its_metals_(and_how_many_O_each_has)": "In at 2.14 Å (5 O), Ga at 2.15 Å (4 O), Zn at 2.45 Å (4 O)", "Bader_charge_e": -0.8}], "atoms_within_3.5_Å_of_the_moving_F_xyz": "F 0.00 0.00 0.00; In -0.68 1.94 0.59; Ga 1.99 -0.17 0.80; Zn 0.89 -1.22 -1.93; O 1.33 1.43 1.49; O -0.71 -2.03 -1.29; O 2.40 -0.28 -0.96; O -2.51 0.87 0.75; Zn -0.44 1.31 -2.46; O 0.92 2.50 -1.38; O 1.85 -2.00 1.28; O -2.27 0.66 -2.16; Zn 0.63 0.74 3.24; Ga -3.35 0.23 -0.73; O -1.03 1.75 2.78; O 0.86 0.20 -3.33; Ga -0.77 -3.36 -0.11", "imaginary_wavenumber_cm⁻¹": 69}, "end": {"it_is": "a fluoride ion", "its_anions": [{"atom": "F", "its_metals_(and_how_many_O_each_has)": "Zn at 1.96 Å (3 O), In at 2.09 Å (5 O), Zn at 2.47 Å (4 O)", "Bader_charge_e": -0.79}]}, "end_over_the_start_eV": {"r²SCAN": 0.27, "HSE06": 0.21, "DD-PBE0": 0.2, "HISS": 0.11, "HSE06, relaxed": 0.19}, "barrier_eV": {"r²SCAN": 0.71, "HSE06": 0.67, "DD-PBE0": 0.67, "HISS": 0.63, "HSE06, relaxed": 0.67}, "barrier's_range_across_methods": {"eV": 0.07, "percent_of_their_mean": 11}, "zero-point_change_eV": 0.02, "rates": {"100 °C": {"prefactor_THz": 6.1, "log10_of_the_rate_per_second": {"r²SCAN": 3.2, "HSE06": 3.7, "DD-PBE0": 3.7, "HISS": 4.2, "HSE06, relaxed": 3.8}, "range_in_decades": 1.0}, "250 °C": {"prefactor_THz": 7.2, "log10_of_the_rate_per_second": {"r²SCAN": 6.0, "HSE06": 6.4, "DD-PBE0": 6.4, "HISS": 6.8, "HSE06, relaxed": 6.4}, "range_in_decades": 0.7}, "400 °C": {"prefactor_THz": 7.7, "log10_of_the_rate_per_second": {"r²SCAN": 7.6, "HSE06": 7.9, "DD-PBE0": 7.9, "HISS": 8.1, "HSE06, relaxed": 7.9}, "range_in_decades": 0.6}}}, {"hop": "F moves to another place", "its_move_Å": 2.86, "its_metals": {"kept": "In", "lost": "InZn", "gained": "InZn"}, "saddles_on_the_way": 2, "at_the_highest": "a rearrangement on the way", "film's_change": {"furthest_move": "F by 2.86 Å", "move_over_0.5_Å": "1 F, 4 O and 3 Zn", "bonds_broken": "2 Zn–O", "bonds_made": "3 Zn–O"}, "saddle": {"its_unstable_mode_moves_most": "O", "its_anions": [{"atom": "F", "its_metals_(and_how_many_O_each_has)": "In at 2.21 Å (5 O), Zn at 2.22 Å (4 O), In at 2.24 Å (4 O), Zn at 2.38 Å (4 O)", "Bader_charge_e": -0.81}], "moving_O's_metals": "Zn at 1.94 Å (4 O), In at 2.04 Å (5 O), In at 2.16 Å (6 O)", "atoms_within_3.5_Å_of_the_moving_O_xyz": "O 0.00 0.00 0.00; Zn 1.54 1.12 -0.36; In -0.53 -1.97 0.06; In -1.73 1.05 -0.75; O 0.08 2.53 -0.60; Zn -0.54 0.88 2.41; O -2.28 -1.04 -1.00; O 0.45 -2.00 1.97; O -2.06 1.42 1.43; O 2.70 0.36 1.04; F 1.25 1.20 -2.56", "imaginary_wavenumber_cm⁻¹": 98}, "end": {"it_is": "a fluoride ion", "its_anions": [{"atom": "F", "its_metals_(and_how_many_O_each_has)": "Zn at 2.08 Å (4 O), In at 2.24 Å (4 O), In at 2.36 Å (5 O)", "Bader_charge_e": -0.81}]}, "end_over_the_start_eV": {"r²SCAN": 0.59, "HSE06": 0.66, "DD-PBE0": 0.67, "HISS": 0.86, "HSE06, relaxed": 0.66}, "barrier_eV": {"r²SCAN": 1.08, "HSE06": 1.12, "DD-PBE0": 1.13, "HISS": 1.3, "HSE06, relaxed": 1.13}, "barrier's_range_across_methods": {"eV": 0.22, "percent_of_their_mean": 19}, "zero-point_change_eV": -0.07, "other_saddles_that_slow_it": [{"over_r²SCAN's_highest_eV": {"r²SCAN": -0.02, "HSE06": 0.01, "DD-PBE0": 0.02, "HISS": 0.06}, "imaginary_wavenumber_cm⁻¹": 81, "zero-point_change_eV": -0.07, "prefactor_THz": {"100 °C": 200.0, "250 °C": 160.0, "400 °C": 150.0}}], "rates": {"100 °C": {"prefactor_THz": 180.0, "log10_of_the_rate_per_second": {"r²SCAN": -0.5, "HSE06": -1.3, "DD-PBE0": -1.4, "HISS": -4.1, "HSE06, relaxed": -1.3}, "range_in_decades": 3.6}, "250 °C": {"prefactor_THz": 150.0, "log10_of_the_rate_per_second": {"r²SCAN": 3.6, "HSE06": 3.0, "DD-PBE0": 2.9, "HISS": 1.0, "HSE06, relaxed": 3.0}, "range_in_decades": 2.6}, "400 °C": {"prefactor_THz": 140.0, "log10_of_the_rate_per_second": {"r²SCAN": 5.8, "HSE06": 5.4, "DD-PBE0": 5.3, "HISS": 3.8, "HSE06, relaxed": 5.4}, "range_in_decades": 2.0}}, "notes": ["Its rates count the other saddle given too, while the barrier and the prefactor beside them are those of r²SCAN's highest alone. A height over it is from single points at both saddles, as the search left them, with spin tested only at a narrow gap. Relaxed HSE06 takes HSE06's."]}], "barriers_of_the_other_hops_that_were_found,_in_r²SCAN_at_the_lower_cutoff_eV": [1.28, 1.3, 1.42]}], "note_on_the_runs": "A run of rough relaxations has up to four, with the time of all and the steps of the longest.", "run_times": ["rough r²SCAN relaxations of a search, in our DFT code, 6 runs (169 atoms): 207 to 866 s each on 4 vCPUs (AMD EPYC, Intel Xeon).", "rough r²SCAN bands, with their saddles and descents, in our DFT code, 26 runs (169 atoms): 354 to 4,895 s each on 4 vCPUs (AMD EPYC, AMD EPYC 9755, Intel Xeon).", "r²SCAN saddle search and single point, in our DFT code, 2 runs (169 atoms): 215 to 226 s each on 8 vCPUs (AMD EPYC).", "single points in HSE06, DD-PBE0, HISS, with the search for lower states, in our DFT code, 4 runs (169 atoms): 40 to 45 s each on one H100.", "HSE06 saddle search and single point, in our DFT code, 2 runs (169 atoms): 29 to 30 s each on one H100.", "r²SCAN relaxation and single point, in our DFT code, 2 runs (169 atoms): 399 to 785 s each on 8 vCPUs (Intel Xeon).", "HSE06 relaxation and single point, in our DFT code, 2 runs (169 atoms): 25 to 33 s each on one H100.", "the whole cell's rough r²SCAN force constants, by finite differences, in our DFT code, 4 runs (169 atoms): 201 to 212 s each on one H100.", "single points in r²SCAN, HSE06, DD-PBE0, HISS, with the search for lower states, in our DFT code, 2 runs (169 atoms): 45 to 58 s each on one H100."]}